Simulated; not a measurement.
{"film": "amorphous InGaZnO₄ (cooled at 270 K/ps)", "defect": "two H in an oxygen vacancy", "series": "Pairs of H in oxygen vacancies in amorphous InGaZnO₄ (cooled at 270 K/ps), from site to site", "method": "Plane-wave PAW DFT in our DFT code, at the one k-point (¼, ¼, ¼) and at the film's own fixed lattice. r²SCAN found the structures, with the middle of a smooth cutoff at 330 eV in the searches and then at 540 eV. HSE06, DD-PBE0 and HISS are single points at those structures, at 510 eV. DD-PBE0 has 1/ε∞ = 0.279 of exact exchange, by the film's calculated ε∞, and HISS is a double range-separated hybrid. An even number of electrons was relaxed without spin, and then tested for a lower magnetic state in r²SCAN, but in the hybrids only at saddles with a narrow gap. \"HSE06, relaxed\" is no single point, but has each structure converged again in HSE06. At each charge DFT relaxed starting structures about the site, and for a full shell that stayed there a learned potential proposed more. The lowest form at the site was taken, which needn't be the lowest in the cell. Where hops were searched, it then settled, step by step, into any lower minimum that it reaches with its electrons kept, either over less than 0.2 eV or, if that minimum is no hop away, by a way no higher than its lowest hop. Values are for the settled form unless they say otherwise. At charge 0 only forms with both H on metals were searched, and others may lie lower. At +2, which was searched less widely, the pair is H₂, or one H on metal with a hydroxyl near it. A hop moves an O or H by over 1.5 Å to another site, or changes what an H is bonded to. It keeps any trapped electrons at every minimum and saddle on its way, and in r²SCAN has a barrier back of at least 0.15 eV. Its barrier is r²SCAN's highest saddle over the start, with no zero-point energy or correction for images. Where it has several, those within 0.1 eV of that one were tested too, and some lower ones, as where its prefactor is large. Its rate adds the waiting time over any of them that lengthens the wait by a quarter or more in some method. An untested one may still be the slowest. A rate is along that one way, and counts no time in any minimum but the start. A hop's end may fall further. A single hop may be undone, so these aren't the activation energies of diffusion. Climbing-image nudged elastic bands (NEBs) ran towards the likeliest neighbouring minima. A saddle was sought at each hump, and any that converged was relaxed down both sides, until saddles, or NEBs with no hump, joined the two ends, or a few rounds had run. The lowest hops found are given, with each sort of end in turn. Rates are from harmonic transition-state theory with quantum modes and no thermal expansion, times Skodje and Truhlar's tunnelling factor for a parabolic barrier. A prefactor is one saddle's rate divided by exp(−barrier/kT), so it includes the zero-point energy, which the barrier leaves out. Every method's rate has r²SCAN's prefactor, in which any other mode within 15 cm⁻¹ of zero counts as 15. The modes are the whole cell's, at the lower cutoff. Structures and charges are r²SCAN's. In, Ga and Zn count as bonded to O within 2.65, 2.35 and 2.5 Å, and to H within 2.45, 2.2 and 2.25. A bond to O is broken or made if it passes that by 0.15 Å on both sides. Coordinates are in Å from the O, the vacant site, the H or the middle of two H.", "film's_making": "The film is modelled by 8 cubic, periodic and stoichiometric cells of 168 atoms, with no surface and no hydrogen of their own. A learned potential cooled each from a melt, at 270 K/ps from 1,900 to 700 K, at no pressure. r²SCAN relaxed the cells to zero pressure, though a cube keeps a shear stress of about 1 GPa, and aged them: it put a vacancy (neutral, and +2) or a proton at each O, or a hydride beside each metal atom, relaxed, undid that and relaxed again, and kept any form that was over 0.04 eV lower with no O–O or metal–metal bond. A wider search can still find lower ones. A sputtered or ALD film isn't made so, and its structure may differ.", "known_errors": "At 34 sites r²SCAN's search was repeated with twice the effort and another seed. Of their 50 lowest barriers, 37 stayed within 0.05 eV. The rest moved by a median of 24%, and three several-fold, mostly as the defect began in another form. At the full cutoff and with opposite finite differences, 12 hops' r²SCAN prefactors moved by 0.08 of a decade (root mean square; 20%), but the harmonic approximation itself wasn't tested. Converged again in cells eight times as large, in r²SCAN at the lower cutoff, 61 barriers moved by 0.10 eV (root mean square; 12% of their mean), and most where the defect rearranges the film widely. Nine more had saddles whose filled level lay over r²SCAN's conduction edge or within 0.3 eV of it, and at least four of those ionised. Even with their electrons kept at the defect, the nine fell by 25% on average (17% in HSE06 at those structures), and two by over 75%. At the same structures, 31 r²SCAN barriers differed in VASP by 0.05 eV (root mean square; 6%). Against the RPA at the same structures, 36 barriers of defects with H were on average 12% lower in r²SCAN, and 7 to 8% in HSE06 and DD-PBE0, while HISS's scattered by 12%. For 24 of bare vacancies, the root mean square difference was 5% in HSE06 and DD-PBE0, 10% in r²SCAN and 14% in HISS.", "lab_check": "We found no measured barrier or rate that is known to be this defect's, so these values are unchecked. Models of films' anneals and transistors' drift that were built on like calculations have missed their tests against measurements.", "cell": {"atoms": "In24 Ga24 Zn24 O96", "side_Å": 12.96, "film's_density_g/cm³": 5.75}, "site": "cell 8, site 125 (Zn3), an O that was chosen at random, apart from its cell's others, but its defect then led to a lower form of the cell, in which it needn't be a typical one", "charges": [{"charge": "0", "start": {"vacant_O_site_in_the_perfect_film": {"its_metals_(and_how_many_O_each_has)": "Zn at 1.81 Å (3 O), Zn at 1.95 Å (4 O), Zn at 1.95 Å (4 O)", "Bader_charge_e": -1.24, "electron's_potential_energy_over_the_mean_at_O_eV": 0.39}, "hydrogen_is": "two H on metals", "hydrogen": [{"nearest_O_Å": 2.927, "its_metals": "Zn at 1.61 Å (3 O), Zn at 1.64 Å (2 O)", "other_H_Å": 2.566, "Bader_charge_e": -0.41}, {"nearest_O_Å": 2.713, "its_metals": "Zn at 1.62 Å (3 O), Zn at 1.65 Å (2 O)", "other_H_Å": 2.566, "Bader_charge_e": -0.4}]}, "search": "31 relaxations at neighbouring places, 6 NEBs and 13 saddles, after pooling with another search in this cell", "hops": [{"hop": "H moves among the metals", "saddles_on_the_way": 3, "H_moves_Å": [0.54, 1.98], "film's_change": {"furthest_move": "Ga by 1.22 Å", "move_over_0.5_Å": "1 Ga, 2 Zn and 4 O", "bonds_broken": "2 Ga–O and 3 Zn–O", "bonds_made": "1 Ga–O and 3 Zn–O"}, "saddle": {"its_unstable_mode_moves_most": "H", "hydrogen": [{"nearest_O_Å": 2.973, "its_metals": "Zn at 1.60 Å (3 O), Zn at 1.72 Å (3 O)", "other_H_Å": 3.205, "Bader_charge_e": -0.39}, {"nearest_O_Å": 2.543, "its_metals": "Zn at 1.54 Å (2 O)", "other_H_Å": 3.205, "Bader_charge_e": -0.38}], "atoms_within_3.5_Å_of_the_moving_H_xyz": "H 0.00 0.00 0.00; Zn 0.65 -0.99 -0.98; Ga 1.59 1.98 -0.15; O -0.29 2.49 0.41; Zn -2.60 -0.54 -0.24; O -1.99 0.67 -1.78; O 1.99 -2.21 -0.51; O -2.73 1.12 0.69; O 2.22 1.44 1.49; Ga -1.94 2.25 -0.66; O 0.68 -0.73 -2.91; O -0.54 0.52 3.02; H -2.45 -2.05 0.28; O 2.93 0.94 -1.16; Zn -1.06 2.27 2.25; O 2.01 -1.64 2.22; Zn -0.61 0.87 -3.26; In 1.46 0.12 3.11", "imaginary_wavenumber_cm⁻¹": 214}, "end": {"hydrogen_is": "two H on metals", "hydrogen": [{"nearest_O_Å": 2.969, "its_metals": "Zn at 1.60 Å (3 O), Zn at 1.74 Å (3 O)", "other_H_Å": 4.097, "Bader_charge_e": -0.39}, {"nearest_O_Å": 2.65, "its_metals": "Zn at 1.65 Å (2 O), Ga at 1.71 Å (3 O)", "other_H_Å": 4.097, "Bader_charge_e": -0.42}]}, "end_over_the_start_eV": {"r²SCAN": 0.57, "HSE06": 0.59, "DD-PBE0": 0.57, "HISS": 0.5, "HSE06, relaxed": 0.59}, "barrier_eV": {"r²SCAN": 0.85, "HSE06": 0.86, "DD-PBE0": 0.85, "HISS": 0.82, "HSE06, relaxed": 0.86}, "barrier's_range_across_methods": {"eV": 0.04, "percent_of_their_mean": 5}, "zero-point_change_eV": -0.03, "rates": {"100 °C": {"prefactor_THz": 37.0, "log10_of_the_rate_per_second": {"r²SCAN": 2.1, "HSE06": 1.9, "DD-PBE0": 2.0, "HISS": 2.5, "HSE06, relaxed": 1.9}, "range_in_decades": 0.6, "H's_rate_over_D's": 1.4}, "250 °C": {"prefactor_THz": 34.0, "log10_of_the_rate_per_second": {"r²SCAN": 5.3, "HSE06": 5.2, "DD-PBE0": 5.3, "HISS": 5.6, "HSE06, relaxed": 5.2}, "range_in_decades": 0.4, "H's_rate_over_D's": 1.3}, "400 °C": {"prefactor_THz": 33.0, "log10_of_the_rate_per_second": {"r²SCAN": 7.1, "HSE06": 7.0, "DD-PBE0": 7.1, "HISS": 7.4, "HSE06, relaxed": 7.0}, "range_in_decades": 0.3, "H's_rate_over_D's": 1.3}}}, {"hop": "from two H on metals to one H on metal and a hydroxyl", "saddles_on_the_way": 1, "H_moves_Å": [0.16, 2.15], "film's_change": {"furthest_move": "Zn by 0.28 Å"}, "saddle": {"its_unstable_mode_moves_most": "H", "hydrogen": [{"nearest_O_Å": 2.787, "its_metals": "Zn at 1.60 Å (3 O), Zn at 1.69 Å (2 O)", "other_H_Å": 2.668, "Bader_charge_e": -0.41}, {"nearest_O_Å": 1.409, "next_O_Å": 2.52, "between_those_O_Å": 2.87, "nearest_O's_metals": "Zn at 2.02 Å (4 O), In at 2.15 Å (6 O), In at 2.19 Å (5 O)", "its_metals": "Zn at 1.85 Å (3 O), Zn at 2.21 Å (2 O)", "other_H_Å": 2.668, "Bader_charge_e": 0.12}], "atoms_within_3.5_Å_of_the_moving_H_xyz": "H 0.00 0.00 0.00; O 0.44 -1.12 0.73; Zn 0.52 0.66 -1.65; Zn -1.38 1.67 -0.42; O 2.30 0.18 -1.03; H -2.59 0.64 0.16; In 2.58 -1.18 0.55; Zn 0.20 -1.45 2.71; In -0.42 -3.08 0.28; O -0.10 -0.90 -3.11; Zn -3.23 -0.78 -0.20", "imaginary_wavenumber_cm⁻¹": 1360}, "end": {"hydrogen_is": "one H on metal and a hydroxyl", "hydrogen": [{"nearest_O_Å": 2.796, "its_metals": "Zn at 1.59 Å (3 O), Zn at 1.76 Å (2 O)", "other_H_Å": 2.835, "Bader_charge_e": -0.41}, {"nearest_O_Å": 0.983, "next_O_Å": 2.57, "between_those_O_Å": 2.86, "nearest_O's_metals": "Zn at 2.07 Å (4 O), In at 2.18 Å (6 O), In at 2.23 Å (5 O)", "other_H_Å": 2.835, "Bader_charge_e": 0.58}], "trapped_electrons": {"of_the_highest_filled_level": "Zn with 3 O has 23% (and gains 0.59 e), Zn with 2 O has 21% (and gains 0.57 e)", "closest_of_those_metals": "Zn–Zn at 2.39 Å, against 3.03 in the perfect film"}}, "end_over_the_start_eV": {"r²SCAN": 0.64, "HSE06": 0.66, "DD-PBE0": 0.69, "HISS": 0.83, "HSE06, relaxed": 0.63}, "barrier_eV": {"r²SCAN": 1.3, "HSE06": 1.46, "DD-PBE0": 1.53, "HISS": 1.81, "HSE06, relaxed": 1.46}, "barrier's_range_across_methods": {"eV": 0.5, "percent_of_their_mean": 33}, "zero-point_change_eV": -0.13, "rates": {"100 °C": {"prefactor_THz": 3600.0, "log10_of_the_rate_per_second": {"r²SCAN": -2.1, "HSE06": -4.1, "DD-PBE0": -5.1, "HISS": -8.8, "HSE06, relaxed": -4.2}, "range_in_decades": 6.8, "H's_rate_over_D's": 5.5}, "250 °C": {"prefactor_THz": 690.0, "log10_of_the_rate_per_second": {"r²SCAN": 2.3, "HSE06": 0.8, "DD-PBE0": 0.1, "HISS": -2.6, "HSE06, relaxed": 0.8}, "range_in_decades": 4.8, "H's_rate_over_D's": 2.6}, "400 °C": {"prefactor_THz": 370.0, "log10_of_the_rate_per_second": {"r²SCAN": 4.8, "HSE06": 3.7, "DD-PBE0": 3.1, "HISS": 1.0, "HSE06, relaxed": 3.6}, "range_in_decades": 3.8, "H's_rate_over_D's": 2.0}}, "notes": ["At the end, in r²SCAN, the highest filled level lies over the conduction edge or within 0.3 eV of it, so in a larger cell the band may take its electrons."]}, {"hop": "from two H on metals to H₂", "saddles_on_the_way": 1, "H_moves_Å": [3.58, 1.37], "film's_change": {"furthest_move": "Zn by 0.44 Å"}, "saddle": {"its_unstable_mode_moves_most": "H", "hydrogen": [{"nearest_O_Å": 3.05, "its_metals": "Zn at 1.90 Å (3 O)", "other_H_Å": 0.893, "Bader_charge_e": 0.06}, {"nearest_O_Å": 2.84, "its_metals": "Zn at 1.66 Å (3 O)", "other_H_Å": 0.893, "Bader_charge_e": -0.22}], "atoms_within_3.5_Å_of_the_moving_H_xyz": "H 0.00 0.00 0.00; H 0.80 0.32 -0.22; Zn -1.46 0.86 0.86; Zn -1.85 -1.41 0.27; Zn 1.90 -0.09 -1.39; O -0.22 2.43 -1.83; O -0.90 2.82 0.83; O 1.87 -2.07 1.30; O 1.19 -1.55 -2.68; O -2.13 -1.83 -1.77; Zn -0.70 -1.55 -3.05", "imaginary_wavenumber_cm⁻¹": 269}, "end": {"hydrogen_is": "H₂", "hydrogen": [{"nearest_O_Å": 2.432, "other_H_Å": 0.751, "Bader_charge_e": -0.03}, {"nearest_O_Å": 2.247, "other_H_Å": 0.751, "Bader_charge_e": 0.02}], "trapped_electrons": {"of_the_highest_filled_level": "Zn with 2 O has 28% (and gains 0.70 e), Zn with 3 O has 15% (and gains 0.29 e), Zn with 3 O has 11% (and gains 0.20 e)", "closest_of_those_metals": "Zn–Zn at 2.60 Å, against 2.98 in the perfect film"}}, "end_over_the_start_eV": {"r²SCAN": 1.03, "HSE06": 1.08, "DD-PBE0": 1.13, "HISS": 1.33, "HSE06, relaxed": 1.09}, "barrier_eV": {"r²SCAN": 1.38, "HSE06": 1.49, "DD-PBE0": 1.54, "HISS": 1.7, "HSE06, relaxed": 1.49}, "barrier's_range_across_methods": {"eV": 0.31, "percent_of_their_mean": 20}, "zero-point_change_eV": -0.06, "rates": {"100 °C": {"prefactor_THz": 100.0, "log10_of_the_rate_per_second": {"HSE06": -6.2, "DD-PBE0": -6.8, "HISS": -8.9, "HSE06, relaxed": -6.1}, "range_in_decades": 2.8, "H's_rate_over_D's": 1.7}, "250 °C": {"prefactor_THz": 74.0, "log10_of_the_rate_per_second": {"HSE06": -0.5, "DD-PBE0": -1.0, "HISS": -2.5, "HSE06, relaxed": -0.5}, "range_in_decades": 2.0, "H's_rate_over_D's": 1.5}, "400 °C": {"prefactor_THz": 65.0, "log10_of_the_rate_per_second": {"HSE06": 2.6, "DD-PBE0": 2.3, "HISS": 1.1, "HSE06, relaxed": 2.7}, "range_in_decades": 1.5, "H's_rate_over_D's": 1.4}}, "notes": ["At the saddle, in r²SCAN, the highest filled level lies over the conduction edge or within 0.3 eV of it, so in a larger cell the band may take its electrons."]}, {"hop": "H moves among the metals", "saddles_on_the_way": 1, "H_moves_Å": [0.49, 4.73], "film's_change": {"furthest_move": "Zn by 0.80 Å", "move_over_0.5_Å": "1 Zn and 1 O", "bonds_made": "2 Zn–O"}, "saddle": {"its_unstable_mode_moves_most": "H", "hydrogen": [{"nearest_O_Å": 2.995, "its_metals": "Zn at 1.61 Å (3 O), Zn at 1.70 Å (3 O)", "other_H_Å": 4.308, "Bader_charge_e": -0.39}, {"nearest_O_Å": 2.151, "its_metals": "In at 1.73 Å (4 O), Zn at 1.98 Å (3 O)", "other_H_Å": 4.308, "Bader_charge_e": -0.4}], "atoms_within_3.5_Å_of_the_moving_H_xyz": "H 0.00 0.00 0.00; In 0.32 -1.70 0.04; Zn -0.17 1.73 0.94; O -1.53 1.48 -0.31; Zn -0.12 1.62 -1.66; O 2.26 -1.15 0.73; O 1.34 1.38 1.94; O -0.46 -1.94 -1.98; Ga 2.66 0.64 0.87; Zn -2.97 0.38 -0.61; O 0.42 3.07 -0.43; O 1.09 0.72 -2.85; O -0.69 -2.72 1.48", "imaginary_wavenumber_cm⁻¹": 224}, "end": {"hydrogen_is": "two H on metals", "hydrogen": [{"nearest_O_Å": 2.948, "its_metals": "Zn at 1.62 Å (3 O), Zn at 1.71 Å (3 O)", "other_H_Å": 5.637, "Bader_charge_e": -0.4}, {"nearest_O_Å": 2.366, "its_metals": "Zn at 1.82 Å (4 O), In at 1.98 Å (5 O)", "other_H_Å": 5.637, "Bader_charge_e": -0.48}]}, "end_over_the_start_eV": {"r²SCAN": 1.78, "HSE06": 1.79, "DD-PBE0": 1.79, "HISS": 1.9, "HSE06, relaxed": 1.8}, "barrier_eV": {"r²SCAN": 2.46, "HSE06": 2.47, "DD-PBE0": 2.46, "HISS": 2.5, "HSE06, relaxed": 2.45}, "barrier's_range_across_methods": {"eV": 0.04, "percent_of_their_mean": 2}, "zero-point_change_eV": 0.01, "rates": {"100 °C": {"prefactor_THz": 2.0, "log10_of_the_rate_per_second": {"r²SCAN": -21.0, "HSE06": -21.0, "DD-PBE0": -20.9, "HISS": -21.4, "HSE06, relaxed": -20.8}, "range_in_decades": 0.6, "H's_rate_over_D's": 1.5}, "250 °C": {"prefactor_THz": 2.1, "log10_of_the_rate_per_second": {"r²SCAN": -11.4, "HSE06": -11.4, "DD-PBE0": -11.4, "HISS": -11.7, "HSE06, relaxed": -11.3}, "range_in_decades": 0.4, "H's_rate_over_D's": 1.4}, "400 °C": {"prefactor_THz": 2.1, "log10_of_the_rate_per_second": {"r²SCAN": -6.1, "HSE06": -6.1, "DD-PBE0": -6.1, "HISS": -6.4, "HSE06, relaxed": -6.0}, "range_in_decades": 0.3, "H's_rate_over_D's": 1.4}}}]}], "note_on_the_runs": "A run of rough relaxations has up to four, with the time of all and the steps of the longest.", "run_times": ["rough r²SCAN relaxations of a search, in our DFT code, 104 runs (169 atoms): 297 to 1,172 s each on 8 vCPUs (AMD EPYC, Intel Xeon).", "rough r²SCAN bands, with their saddles and descents, in our DFT code, 93 runs (169 atoms): 142 to 3,113 s each on 8 vCPUs (AMD EPYC, Intel Xeon).", "a rough r²SCAN saddle and its descents, in our DFT code, 3 runs (169 atoms): 225 to 282 s each on 4 vCPUs (AMD EPYC).", "r²SCAN saddle search and single point, in our DFT code, 4 runs (169 atoms): 198 to 316 s each on 8 vCPUs (AMD EPYC, Intel Xeon).", "single points in HSE06, DD-PBE0, HISS, with the search for lower states, in our DFT code, 2 runs (169 atoms): 39 to 48 s each on one H100.", "HSE06 saddle search and single point, in our DFT code (169 atoms): 32 s on one H100.", "r²SCAN relaxation and single point, in our DFT code, 4 runs (169 atoms): 195 to 310 s each on 8 vCPUs (AMD EPYC, Intel Xeon).", "HSE06 relaxation and single point, in our DFT code, 2 runs (169 atoms): 25 to 36 s each on one H100.", "the whole cell's rough r²SCAN force constants, by finite differences, in our DFT code, 4 runs (169 atoms): 160 to 165 s each on one H200.", "the whole cell's rough r²SCAN force constants, by finite differences, in our DFT code (169 atoms): 182 s on one H100.", "single points in HSE06, DD-PBE0, HISS, with the search for lower states, in our DFT code, 6 runs (169 atoms): 36 to 97 s each on one H200.", "HSE06 saddle search and single point, in our DFT code, 3 runs (169 atoms): 30 to 33 s each on one H200.", "HSE06 relaxation and single point, in our DFT code, 2 runs (169 atoms): 21 to 22 s each on one H200."]}